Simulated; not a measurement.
{"film": "amorphous In–Ga–Zn oxide (In:Ga:Zn = 1:1:2)", "defect": "one F in place of an O", "method": "Plane-wave PAW DFT in our DFT code, at the one k-point (¼, ¼, ¼) and at the film's own fixed lattice. r²SCAN found the structures, with the middle of a smooth cutoff at 330 eV in the searches and then at 540 eV. HSE06, DD-PBE0 and HISS are single points at those structures, at 510 eV. DD-PBE0 has 1/ε∞ = 0.28 of exact exchange, by the film's calculated ε∞, and HISS is a double range-separated hybrid. An even number of electrons was relaxed without spin, and then tested for a lower magnetic state in r²SCAN, but not in the hybrids. \"HSE06, relaxed\" is no single point, but has each structure converged again in HSE06. At each charge DFT relaxed starting structures about the site. Where a first round of those gave a form of the wanted sort, with an even number of electrons, a learned potential proposed more. The lowest form of that sort was taken, which needn't be the lowest in the cell. Where hops were searched, it then settled, step by step, into any lower minimum that it reaches with its charge kept, either over less than 0.2 eV or, if that minimum is no hop away, by a way no higher than its lowest hop. The film wasn't annealed about it. At +1 it's the ion F⁻ at the chosen O's site, or within 2.5 Å of it. At −1, r²SCAN searched for a form that traps two further electrons on metals, of which one lies within 4.2 Å of that site or of the ion. Where there is none, or the level (+1/−1) lies over the conduction edge, it's a shallow donor as far as this search shows, and any such trap is at most metastable. Its starts had the ion at or beside its site, so that form and level are for an ion that has had no time to diffuse away. Parting into a neutral vacancy and a distant ion is often lower, and is estimated apart, where both were calculated. That adds the vacancy's formation energy to that of the added ion that is its cell's lowest in r²SCAN, with no interaction or barrier. Charge 0 wasn't searched, since all three traps of one electron that we tested gave it to the band in a larger cell. A hop moves the defect by over 1.5 Å, or changes which anions are bonded to each other. It keeps its charge all the way, and in r²SCAN has a barrier back of at least 0.15 eV. Ways on which the charge leaves for a band weren't aimed at, and don't count. A move of under 2.5 Å counts only if the ion both loses a metal and gains one. Changing places with an O was hardly searched. A hop may only cross the void that it's in, and leaving that can take several times as much, so the lowest doesn't show how mobile it is. Its hops were aimed at places between the film's atoms. Most leave its own site vacant, though an O may move in. Those by way of a second vacancy, which may be far lower, weren't searched. A hop's barrier is r²SCAN's highest saddle over the start, with no zero-point energy or correction for images. Where it has several, those within 0.1 eV of that one were tested too, and some lower ones, as where its prefactor is large. Its rate adds the waiting time over any of them that lengthens the wait by a quarter or more in some method. An untested one may still be the slowest. A rate is along that one way, and counts no time in any minimum but the start. A hop's end may fall further. A single hop may be undone, so these aren't the activation energies of diffusion. Rates are from harmonic transition-state theory with quantum modes and no thermal expansion, times Skodje and Truhlar's tunnelling factor for a parabolic barrier. A prefactor is one saddle's rate divided by exp(−barrier/kT), so it includes the zero-point energy, which the barrier leaves out. Every method's rate has r²SCAN's prefactor, in which any other mode within 15 cm⁻¹ of zero counts as 15. A hop is a site's lowest of its sort in r²SCAN, even where the defect would sooner ionise. A site has no value where none of that sort was converged, and may have none where its search suggests a lower one, so those that have one needn't be typical. Nor has it one in a method in which the hop is shallow, with a filled level at its start or a counted saddle over the conduction edge or within 0.3 eV of it. Of a site's hops that end with the same sort of bonds among anions, only the lowest counts, and none does where a lower way was left unjoined. Two sites that lead to one form and hop count once. Each quantity is over the sites that have it in all the methods shown, if there are at least four, and a method that lacks over a fifth of its sites isn't shown. Any groups are by the metals about the defect's anion at the start.", "film's_making": "The film is modelled by 8 cubic, periodic and stoichiometric cells of 162 atoms, with no surface and no hydrogen of their own. A learned potential cooled each from a melt, at 30 K/ps from 1,900 to 700 K, at no pressure. Most compositions were cooled more slowly, but those like this one then tend to crystallise. r²SCAN relaxed the cells to zero pressure, though a cube keeps a shear stress of about 1 GPa, and aged them: it put a vacancy (neutral, and +2) or a proton at each O, or a hydride beside each metal atom, relaxed, undid that and relaxed again, and kept any form that was over 0.04 eV lower with no O–O or metal–metal bond. A wider search can still find lower ones. A sputtered or ALD film isn't made so, and its structure may differ.", "known_errors": {"hops": "At 14 sites of seven such defects in two compositions, r²SCAN's search was repeated with about twice the starts and paths. Two, of F and Cl in an O's place, found lower starts and hadn't ended. Of the others' 14 lowest barriers, eight stayed within 0.05 eV, and six fell, by 3 to 23%, so a lower hop is often missed. Converged again in cells four times as large, in r²SCAN at the lower cutoff, 13 barriers moved by 0.06 eV (root mean square; 4% of their mean), and one of them by about 20%. Another, which moves 26 atoms, didn't converge there. At the same structures, 94 r²SCAN barriers, none of them O₂'s, differed in VASP by 0.05 eV (root mean square; 4% of their mean), and the oxide ion's by 9%. Against the RPA at the same structures, 131 barriers of F, Cl, N₂ and the oxide ion differed by 8% in r²SCAN, 4% in HSE06, 5% in DD-PBE0 and 14% in HISS (root mean squares, over their mean of 1.3 eV). These defects' prefactors weren't tested, and nor was the harmonic approximation."}, "lab_check": {"hops": "We know of no measured barrier or rate that is surely this defect's, so these values are unchecked."}, "density_g/cm³": 5.67, "sites": "16 in 8 cells, each an O that was chosen at random, apart from its cell's others", "of_which_are_in_a_lower_form_of_their_cell,_to_which_the_defect_led,_and_needn't_be_typical": 1, "sites_at_which_a_hop_was_found,_by_charge": {"+1": 15}, "the barrier of the lowest hop found at charge +1 (F moves to another place), in eV": {"sites": 11, "mean": {"r²SCAN": 1.56, "HSE06": 1.62, "DD-PBE0": 1.63, "HISS": 1.69, "HSE06, relaxed": 1.62}, "standard_deviation": {"r²SCAN": 0.44, "HSE06": 0.45, "DD-PBE0": 0.45, "HISS": 0.46, "HSE06, relaxed": 0.46}, "least": {"r²SCAN": 0.54, "HSE06": 0.56, "DD-PBE0": 0.56, "HISS": 0.6, "HSE06, relaxed": 0.56}, "most": {"r²SCAN": 2.17, "HSE06": 2.34, "DD-PBE0": 2.35, "HISS": 2.47, "HSE06, relaxed": 2.35}, "note": "Those that have it needn't be typical."}, "log10 of the rate per second of the lowest hop found at charge +1 (F moves to another place), at 100 °C": {"sites": 10, "mean": {"r²SCAN": -8.3, "HSE06": -9.0, "DD-PBE0": -9.2, "HISS": -10.0, "HSE06, relaxed": -9.0}, "standard_deviation": {"r²SCAN": 6.4, "HSE06": 6.7, "DD-PBE0": 6.7, "HISS": 6.8, "HSE06, relaxed": 6.7}}, "log10 of the rate per second of the lowest hop found at charge +1 (F moves to another place), at 250 °C": {"sites": 10, "mean": {"r²SCAN": -2.2, "HSE06": -2.6, "DD-PBE0": -2.8, "HISS": -3.3, "HSE06, relaxed": -2.7}, "standard_deviation": {"r²SCAN": 4.6, "HSE06": 4.8, "DD-PBE0": 4.8, "HISS": 4.9, "HSE06, relaxed": 4.9}}, "log10 of the rate per second of the lowest hop found at charge +1 (F moves to another place), at 400 °C": {"sites": 10, "mean": {"r²SCAN": 1.3, "HSE06": 0.9, "DD-PBE0": 0.8, "HISS": 0.4, "HSE06, relaxed": 0.9}, "standard_deviation": {"r²SCAN": 3.7, "HSE06": 3.8, "DD-PBE0": 3.8, "HISS": 3.9, "HSE06, relaxed": 3.8}}}